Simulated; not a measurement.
{"series": "Ordered monolayers: R = butyl; bare WC(0001), ending in W; 3.90 molecules per nm²", "what_changes": "the head", "about": "These values are gathered from the members' own records, and the series may have further members that aren't given here. A pair of members is compared in the methods that have both. The methods disagree on it if two put it in opposite orders, each by more than any stated margin, and it's otherwise too close to tell if one is within that margin. Signs are counted likewise. A percentage is null where the mean size is within the margin. Agreement between methods doesn't show that they're right.", "quantities": [{"quantity": "the energy of the equation, per molecule, in eV", "methods_and_checks": ["Plane-wave PAW DFT in VASP 6.6.1, at 0 K with no vibrations. rev-vdW-DF2 relaxed the structures, and r²SCAN+rVV10, optB88-vdW and BEEF-vdW are single points on those. These calculations missed our marks against measured monolayers, as their changes of work function are off by 69 to 87%, mostly too negative, and their energies are unchecked. A second, harder search of 55 random layers found a packing over 0.1 eV lower for 3 of them, by up to 0.3 eV (16%). It moved their changes of work function, which depend strongly on the packing, by about 0.14 eV (12%) on average, and by up to 1.6 eV."], "members": [{"member": "R–COOH → RCOO* + ½ H₂", "note": "A carboxylate has bent over, and binds through its carbon too, with two single C–O bonds. Its dipole is unlike the upright form's.", "rev-vdW-DF2": -2.29, "r²SCAN+rVV10": -2.31, "optB88-vdW": -2.45, "BEEF-vdW": -1.68}, {"member": "R–NH₂ → RNH₂*", "rev-vdW-DF2": -1.45, "r²SCAN+rVV10": -1.5, "optB88-vdW": -1.56, "BEEF-vdW": -1.06}, {"member": "R–PO(OH)₂ → RPO₃H* + ½ H₂", "rev-vdW-DF2": -3.0, "r²SCAN+rVV10": -3.06, "optB88-vdW": -3.22, "BEEF-vdW": -2.46}], "agreement": {"margin": 0.1, "all methods": {"on_each_member's_sign": {"agree": 3, "disagree": 0}, "on_each_pair's_order": {"agree": 3, "disagree": 0}}, "r²SCAN+rVV10 against rev-vdW-DF2": {"on_each_member's_sign": {"agree": 3, "disagree": 0}, "on_each_pair's_order": {"agree": 3, "disagree": 0}, "mean_difference": -0.0433, "mean_absolute_difference_as_percent_of_the_mean_size": 1.9, "mean_absolute_difference_in_changes_between_members_as_percent_of_their_mean_size": 2.6}, "optB88-vdW against rev-vdW-DF2": {"on_each_member's_sign": {"agree": 3, "disagree": 0}, "on_each_pair's_order": {"agree": 3, "disagree": 0}, "mean_difference": -0.163, "mean_absolute_difference_as_percent_of_the_mean_size": 7.3, "mean_absolute_difference_in_changes_between_members_as_percent_of_their_mean_size": 7.1}, "BEEF-vdW against rev-vdW-DF2": {"on_each_member's_sign": {"agree": 3, "disagree": 0}, "on_each_pair's_order": {"agree": 3, "disagree": 0}, "mean_difference": 0.513, "mean_absolute_difference_as_percent_of_the_mean_size": 22.8, "mean_absolute_difference_in_changes_between_members_as_percent_of_their_mean_size": 14.2}}}, {"quantity": "the change of work function, in eV", "methods_and_checks": ["Plane-wave PAW DFT in VASP 6.6.1, at 0 K with no vibrations. rev-vdW-DF2 relaxed the structures, and r²SCAN+rVV10, optB88-vdW and BEEF-vdW are single points on those. These calculations missed our marks against measured monolayers, as their changes of work function are off by 69 to 87%, mostly too negative, and their energies are unchecked. A second, harder search of 55 random layers found a packing over 0.1 eV lower for 3 of them, by up to 0.3 eV (16%). It moved their changes of work function, which depend strongly on the packing, by about 0.14 eV (12%) on average, and by up to 1.6 eV."], "members": [{"member": "R–COOH → RCOO* + ½ H₂", "note": "A carboxylate has bent over, and binds through its carbon too, with two single C–O bonds. Its dipole is unlike the upright form's.", "rev-vdW-DF2": -1.24, "r²SCAN+rVV10": -1.41, "optB88-vdW": -1.19, "BEEF-vdW": -1.14}, {"member": "R–NH₂ → RNH₂*", "rev-vdW-DF2": -2.56, "r²SCAN+rVV10": -2.7, "optB88-vdW": -2.55, "BEEF-vdW": -2.5}, {"member": "R–PO(OH)₂ → RPO₃H* + ½ H₂", "rev-vdW-DF2": -2.76, "r²SCAN+rVV10": -2.9, "optB88-vdW": -2.74, "BEEF-vdW": -2.64}], "agreement": {"margin": 0.3, "all methods": {"on_each_member's_sign": {"agree": 3, "disagree": 0}, "on_each_pair's_order": {"agree": 2, "disagree": 0, "too_close_to_tell": 1}}, "r²SCAN+rVV10 against rev-vdW-DF2": {"on_each_member's_sign": {"agree": 3, "disagree": 0}, "on_each_pair's_order": {"agree": 2, "disagree": 0, "too_close_to_tell": 1}, "mean_difference": -0.15, "mean_absolute_difference_as_percent_of_the_mean_size": 6.9, "mean_absolute_difference_in_changes_between_members_as_percent_of_their_mean_size": 2.0}, "optB88-vdW against rev-vdW-DF2": {"on_each_member's_sign": {"agree": 3, "disagree": 0}, "on_each_pair's_order": {"agree": 2, "disagree": 0, "too_close_to_tell": 1}, "mean_difference": 0.0267, "mean_absolute_difference_as_percent_of_the_mean_size": 1.2, "mean_absolute_difference_in_changes_between_members_as_percent_of_their_mean_size": 2.6}, "BEEF-vdW against rev-vdW-DF2": {"on_each_member's_sign": {"agree": 3, "disagree": 0}, "on_each_pair's_order": {"agree": 2, "disagree": 0, "too_close_to_tell": 1}, "mean_difference": 0.0933, "mean_absolute_difference_as_percent_of_the_mean_size": 4.3, "mean_absolute_difference_in_changes_between_members_as_percent_of_their_mean_size": 3.9}}}]}